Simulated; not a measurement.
{"material": "Pnma GeS(001) on P-3m1 ThCu₂P₂(0001)", "family": "junctions of semiconductors and insulators", "design": {"substrate": "ThCu2P2", "film": "GeS", "fit": 1}, "method": "One abrupt interface between two stoichiometric slabs in vacuum, at 0 K, with the film strained to the substrate. Indices are on the axes of each space group's standard setting. Each crystal was relaxed beforehand in r²SCAN+rVV10 in VASP. The learned potential PET-MAD ranked its faces and endings, and with D3 chose the arrangement, and but for magnetic metals and some other magnets set the film's thinning and inner displacements and each slab's far face, which DFT holds as they are. r²SCAN+rVV10 in our DFT code (PAW, 480 eV, dipole correction) relaxed up to 6 Å on each side of the interface, and the same atoms of each slab alone, for up to three pairs of endings. The values are those of the pair with the highest work of separation less the cost of its two cuts, which is the potential's less what the bare slabs gain in DFT. Band edges are those of the unstrained bulk crystals in HSE06, plus any spin–orbit shift from r²SCAN in VASP, lined up by the atoms' potentials in each slab's middle, and followed to the interface along any field there.", "check_against_measurements": {"summary": "The valence offsets were compared with published measurements on 103 pairs, whatever face was measured, and the conduction offsets on 40, many of them derived from measured gaps. They were 0.91 and 0.93 eV off (root mean square). Half of the valence offsets were within 0.38 eV, but 19 missed by over 1 eV, and the worst by 3.9 eV. Sorted afterwards, those with a face that is said to be made neutral by a partly filled plane, or with a warning of a field, did no better than predicting no change, and those with a gap of over 6 eV were about 1.2 eV off. The work and the dipole are unchecked. About a fifth of the library was added after this comparison: most of its magnets, ordered alloys and semimetals, every crystal of over 24 atoms, and those with Pr, Nd or a noble gas.", "properties": {"valence offset": {"bar": "missed, with a mean error in a change of 0.92 eV, against a bar of 0.35 and 1.76 for predicting no change", "least_change_taken_as_resolved": "0.95 eV"}, "conduction offset": {"bar": "missed, with a mean error in a change of 0.70 eV, against a bar of 0.35 and 1.42 for predicting no change", "least_change_taken_as_resolved": "0.95 eV"}}}, "warnings": ["Nothing tests how far the two crystals would react in time, or whether this interface could be grown. Other faces, endings or oxygen contents can give very different values."], "substrate": {"formula": "ThCu2P2", "space_group": "P-3m1", "lattice_lengths_A": [3.998, 3.998, 6.475], "face": "(0001)", "cells_in_the_ending": 1, "outer_planes_before_relaxing": "Cu, P at 0.6 Å, Th at 2.4 Å", "on_the_relaxed_bare_face": "each element's outermost atom lies at a depth of 0.0 Å for Cu, 0.3 Å for P and 2.1 Å for Th", "hse06_gap_eV": 0.35, "r2scan_rvv10_gap_without_spin_orbit_coupling_eV": 0.2, "spin_orbit_coupling_included": true, "bare_ionisation_energy_eV": 4.84, "bare_electron_affinity_eV": 4.49}, "film": {"formula": "GeS", "space_group": "Pnma", "lattice_lengths_A": [10.519, 3.602, 4.409], "face": "(001)", "cells_in_the_ending": 1, "outer_planes_before_relaxing": "Ge, S₂ at 1.6 Å, Ge at 2.2 Å", "on_the_relaxed_bare_face": "each element's outermost atom lies at a depth of 0.0 Å for Ge and 1.3 Å for S", "note": "The lattice lengths are the unstrained crystal's, and the bare levels the strained film's.", "hse06_gap_eV": 1.69, "r2scan_rvv10_gap_without_spin_orbit_coupling_eV": 1.3, "spin_orbit_coupling_included": true, "bare_ionisation_energy_eV": 5.14, "bare_electron_affinity_eV": 3.45}, "fit": "2 cells of GeS(001) on 5 of ThCu₂P₂(0001), with [010] along [1-100], in 69.2 Å² and 180 atoms; the film is strained by −3.9% and −5.0% in the plane and +4.4% along its normal", "values": {"valence_offset_eV": -0.8, "conduction_offset_eV": 0.54, "work_of_separation_J_per_m2": 0.5, "shortest_distance_across_A": 2.37, "interface_dipole_eV": -0.5, "alignment": "straddling (type I), with the lower conduction edge in ThCu₂P₂ and the higher valence edge in ThCu₂P₂"}, "standard_errors": {}, "definitions": {"valence_offset_eV": "The film's valence edge less the substrate's.", "conduction_offset_eV": "The film's conduction edge less the substrate's.", "work_of_separation_J_per_m2": "The energy to part the interface into two relaxed slabs, with the film still strained.", "shortest_distance_across_A": "The shortest distance between an atom of the substrate and one of the film.", "interface_dipole_eV": "How far joining raises the film's levels against the substrate's, from where a common vacuum level puts them."}, "search": ["the learned potential PET-MAD, with D3's dispersion, relaxed 32 placings, and has a work of separation of 0.56 J/m² for this one", "ThCu₂P₂ ends, before relaxing and in one cell of its face, in Cu, P at 0.6 Å, Th at 2.4 Å", "GeS ends, before relaxing and in one cell of its face, in Ge, S₂ at 1.6 Å, Ge at 2.2 Å"], "other_endings": [], "bonding": "shortest distance across 2.37 Å (Ge–Cu, the film's atom first); contacts within 1.17 times their covalent radii and 0.7 Å of both atoms' shortest: Ge–Cu 2.9 per nm² at 2.37–2.39 Å", "structure": {"cell_A": [[0.0, 6.924, 0.0], [-9.995, -3.462, 0.0], [0.0, 0.0, 64.0]], "symbols": "Cu P Th P Cu Cu P Th P Cu Cu P Th P Cu Cu P Th P Cu Cu P Th P Cu Cu P Th P Cu Cu P Th P Cu Cu P Th P Cu Cu P Th P Cu Cu P Th P Cu Cu P Th P Cu Cu P Th P Cu Cu P Th P Cu Cu P Th P Cu Cu P Th P Cu Cu P Th P Cu Cu P Th P Cu Cu P Th P Cu Cu P Th P Cu Cu P Th P Cu Ge S S Ge Ge S S Ge Ge S S Ge Ge S S Ge Ge S S Ge Ge S S Ge Ge S S Ge Ge S S Ge Ge S S Ge Ge S S Ge Ge S S Ge Ge S S Ge Ge S S Ge Ge S S Ge Ge S S Ge Ge S S Ge Ge S S Ge Ge S S Ge Ge S S Ge Ge S S Ge", "substrate_atoms": 100, "positions_from_the_learned_potential_A": [[-6.0, 1.15, 7.51], [-8.0, 2.31, 7.73], [-8.0, -0.0, 9.51], [-6.0, 1.15, 11.24], [-8.0, 2.31, 11.88], [-6.0, 1.15, 13.64], [-8.0, 2.31, 14.25], [-8.0, 0.0, 16.0], [-6.0, 1.15, 17.74], [-8.0, 2.31, 18.35], [-6.0, 1.15, 20.11], [-8.0, 2.31, 20.73], [-8.0, 0.0, 22.47], [-6.0, 1.15, 24.21], [-8.0, 2.31, 24.83], [-5.99, 1.49, 26.6], [-8.0, 2.63, 27.21], [-8.02, 0.32, 28.92], [-5.98, 1.45, 30.6], [-7.95, 2.6, 31.11], [-2.0, 1.15, 7.51], [-4.0, 2.31, 7.73], [-4.0, -0.0, 9.51], [-2.0, 1.15, 11.24], [-4.0, 2.31, 11.88], [-2.0, 1.15, 13.64], [-4.0, 2.31, 14.25], [-4.0, 0.0, 16.0], [-2.0, 1.15, 17.74], [-4.0, 2.31, 18.35], [-2.0, 1.15, 20.11], [-4.0, 2.31, 20.73], [-4.0, 0.0, 22.47], [-2.0, 1.15, 24.21], [-4.0, 2.31, 24.83], [-2.0, 1.47, 26.62], [-3.99, 2.6, 27.23], [-4.0, 0.26, 28.96], [-2.01, 1.44, 30.77], [-4.01, 2.6, 30.96], [-4.0, 4.61, 7.51], [-6.0, -1.15, 7.73], [-6.0, 3.46, 9.51], [-4.0, 4.62, 11.24], [-6.0, -1.15, 11.88], [-4.0, 4.62, 13.64], [-6.0, -1.15, 14.25], [-6.0, 3.46, 16.0], [-4.0, 4.62, 17.74], [-6.0, -1.15, 18.35], [-4.0, 4.62, 20.11], [-6.0, -1.15, 20.73], [-6.0, 3.46, 22.47], [-4.0, 4.62, 24.21], [-6.0, -1.15, 24.83], [-4.0, 4.93, 26.61], [-6.0, -0.83, 27.2], [-5.99, 3.78, 28.92], [-4.03, 4.91, 30.79], [-6.06, -0.84, 31.09], [-8.0, -2.31, 7.51], [-0.0, 2.31, 7.73], [-0.0, -0.0, 9.51], [-8.0, -2.31, 11.24], [0.0, 2.31, 11.88], [-8.0, -2.31, 13.64], [0.0, 2.31, 14.25], [0.0, 0.0, 16.0], [-8.0, -2.31, 17.74], [0.0, 2.31, 18.35], [-8.0, -2.31, 20.11], [0.0, 2.31, 20.73], [0.0, 0.0, 22.47], [-8.0, -2.31, 24.21], [0.0, 2.31, 24.83], [-8.01, -1.97, 26.6], [-0.02, 2.6, 27.22], [-0.02, 0.27, 28.97], [-8.02, -2.03, 30.6], [-9.99, -0.87, 31.02], [-0.0, 4.61, 7.51], [-2.0, 5.77, 7.73], [-2.0, 3.46, 9.51], [-0.0, 4.62, 11.24], [-2.0, 5.77, 11.88], [0.0, 4.62, 13.64], [-2.0, 5.77, 14.25], [-2.0, 3.46, 16.0], [0.0, 4.62, 17.74], [-2.0, 5.77, 18.35], [0.0, 4.62, 20.11], [-2.0, 5.77, 20.73], [-2.0, 3.46, 22.47], [0.0, 4.62, 24.21], [-2.0, 5.77, 24.83], [-0.01, 4.94, 26.61], [-2.0, 6.06, 27.22], [-2.0, 3.74, 28.98], [-9.98, 1.44, 30.76], [-2.01, 6.05, 31.0], [-2.18, 2.77, 56.49], [-1.18, 4.5, 55.2], [-4.22, -0.69, 55.13], [-8.73, 1.03, 54.6], [-3.75, 1.04, 53.54], [-9.13, -0.7, 53.01], [-6.1, 1.03, 52.84], [-1.49, 2.76, 52.29], [-6.45, -0.7, 51.24], [-1.12, 4.49, 50.68], [-4.12, -0.7, 50.53], [-8.77, 1.02, 49.95], [-3.78, 1.03, 48.91], [-9.11, -0.7, 48.33], [-6.12, 1.04, 48.22], [-1.46, 2.77, 47.64], [-6.46, -0.69, 46.61], [-1.12, 4.5, 46.03], [-4.12, -0.7, 45.92], [-8.77, 1.02, 45.34], [-3.78, 1.03, 44.31], [-9.11, -0.7, 43.73], [-6.12, 1.04, 43.62], [-1.46, 2.77, 43.04], [-6.46, -0.69, 42.0], [-1.12, 4.5, 41.43], [-4.12, -0.7, 41.32], [-8.77, 1.02, 40.74], [-3.78, 1.03, 39.71], [-9.12, -0.7, 39.13], [-6.11, 1.04, 38.98], [-1.47, 2.76, 38.45], [-6.45, -0.7, 37.37], [-1.13, 4.46, 36.8], [-4.09, -0.7, 36.62], [-8.78, 0.98, 36.13], [-3.66, 1.08, 35.07], [-9.15, -0.7, 34.35], [-6.16, 1.09, 34.6], [-6.96, -0.69, 33.32], [-2.18, -0.69, 56.49], [-1.18, 1.04, 55.2], [-4.22, 2.77, 55.13], [-8.73, -2.43, 54.6], [-3.75, 4.5, 53.54], [-9.13, 2.76, 53.01], [-6.1, 4.49, 52.84], [-1.49, 6.22, 52.29], [-6.45, 2.76, 51.24], [-1.12, 1.03, 50.68], [-4.12, 2.76, 50.53], [-8.77, -2.44, 49.95], [-3.78, 4.49, 48.91], [-9.11, 2.76, 48.33], [-6.12, 4.5, 48.22], [-1.46, 6.23, 47.64], [-6.46, 2.77, 46.61], [-1.12, 1.04, 46.03], [-4.12, 2.76, 45.92], [-8.77, -2.44, 45.34], [-3.78, 4.49, 44.31], [-9.11, 2.76, 43.73], [-6.12, 4.5, 43.62], [-1.46, 6.23, 43.04], [-6.46, 2.77, 42.0], [-1.12, 1.04, 41.43], [-4.12, 2.76, 41.32], [-8.77, -2.44, 40.74], [-3.78, 4.49, 39.71], [-9.13, 2.76, 39.12], [-6.11, 4.5, 38.99], [-1.47, 6.23, 38.39], [-6.48, 2.77, 37.38], [-1.13, 1.07, 36.8], [-4.1, 2.77, 36.7], [-8.77, -2.37, 36.13], [-3.66, 4.46, 35.07], [-9.31, 2.77, 34.65], [-6.17, 4.43, 34.57], [-7.3, 2.74, 33.39]], "relaxed_positions_A": [[-6.0, 1.15, 7.51], [-8.0, 2.31, 7.73], [-8.0, -0.0, 9.51], [-6.0, 1.15, 11.24], [-8.0, 2.31, 11.88], [-6.0, 1.15, 13.64], [-8.0, 2.31, 14.25], [-8.0, 0.0, 16.0], [-6.0, 1.15, 17.74], [-8.0, 2.31, 18.35], [-6.0, 1.15, 20.11], [-8.0, 2.31, 20.73], [-8.0, 0.0, 22.47], [-6.0, 1.15, 24.21], [-8.0, 2.31, 24.83], [-5.99, 1.44, 26.58], [-8.0, 2.59, 27.18], [-8.0, 0.28, 28.91], [-5.97, 1.42, 30.63], [-7.95, 2.58, 31.11], [-2.0, 1.15, 7.51], [-4.0, 2.31, 7.73], [-4.0, -0.0, 9.51], [-2.0, 1.15, 11.24], [-4.0, 2.31, 11.88], [-2.0, 1.15, 13.64], [-4.0, 2.31, 14.25], [-4.0, 0.0, 16.0], [-2.0, 1.15, 17.74], [-4.0, 2.31, 18.35], [-2.0, 1.15, 20.11], [-4.0, 2.31, 20.73], [-4.0, 0.0, 22.47], [-2.0, 1.15, 24.21], [-4.0, 2.31, 24.83], [-2.0, 1.42, 26.59], [-3.99, 2.57, 27.2], [-3.99, 0.24, 28.94], [-2.0, 1.41, 30.75], [-4.0, 2.57, 31.02], [-4.0, 4.61, 7.51], [-6.0, -1.15, 7.73], [-6.0, 3.46, 9.51], [-4.0, 4.62, 11.24], [-6.0, -1.15, 11.88], [-4.0, 4.62, 13.64], [-6.0, -1.15, 14.25], [-6.0, 3.46, 16.0], [-4.0, 4.62, 17.74], [-6.0, -1.15, 18.35], [-4.0, 4.62, 20.11], [-6.0, -1.15, 20.73], [-6.0, 3.46, 22.47], [-4.0, 4.62, 24.21], [-6.0, -1.15, 24.83], [-3.99, 4.89, 26.59], [-5.99, -0.87, 27.17], [-6.0, 3.75, 28.91], [-4.02, 4.88, 30.78], [-6.03, -0.87, 31.11], [-8.0, -2.31, 7.51], [-0.0, 2.31, 7.73], [-0.0, -0.0, 9.51], [-8.0, -2.31, 11.24], [0.0, 2.31, 11.88], [-8.0, -2.31, 13.64], [0.0, 2.31, 14.25], [0.0, 0.0, 16.0], [-8.0, -2.31, 17.74], [0.0, 2.31, 18.35], [-8.0, -2.31, 20.11], [0.0, 2.31, 20.73], [0.0, 0.0, 22.47], [-8.0, -2.31, 24.21], [0.0, 2.31, 24.83], [-8.0, -2.02, 26.58], [-0.01, 2.57, 27.19], [-0.0, 0.25, 28.94], [-8.02, -2.05, 30.64], [-9.99, -0.89, 31.09], [-0.0, 4.61, 7.51], [-2.0, 5.77, 7.73], [-2.0, 3.46, 9.51], [-0.0, 4.62, 11.24], [-2.0, 5.77, 11.88], [0.0, 4.62, 13.64], [-2.0, 5.77, 14.25], [-2.0, 3.46, 16.0], [0.0, 4.62, 17.74], [-2.0, 5.77, 18.35], [0.0, 4.62, 20.11], [-2.0, 5.77, 20.73], [-2.0, 3.46, 22.47], [0.0, 4.62, 24.21], [-2.0, 5.77, 24.83], [-0.01, 4.89, 26.58], [-2.0, 6.03, 27.19], [-1.99, 3.72, 28.97], [-9.97, 1.41, 30.76], [-2.0, 6.02, 31.05], [-2.19, 2.77, 56.5], [-1.19, 4.5, 55.21], [-4.22, -0.69, 55.14], [-8.74, 1.03, 54.61], [-3.76, 1.04, 53.55], [-9.14, -0.7, 53.02], [-6.11, 1.03, 52.85], [-1.5, 2.76, 52.29], [-6.46, -0.7, 51.25], [-1.13, 4.5, 50.68], [-4.13, -0.7, 50.53], [-8.78, 1.02, 49.95], [-3.78, 1.03, 48.92], [-9.12, -0.7, 48.34], [-6.13, 1.04, 48.23], [-1.47, 2.77, 47.65], [-6.47, -0.69, 46.61], [-1.13, 4.5, 46.04], [-4.13, -0.7, 45.93], [-8.78, 1.02, 45.35], [-3.78, 1.03, 44.32], [-9.12, -0.7, 43.74], [-6.13, 1.04, 43.62], [-1.47, 2.77, 43.05], [-6.47, -0.69, 42.01], [-1.13, 4.5, 41.44], [-4.13, -0.7, 41.33], [-8.78, 1.02, 40.75], [-3.78, 1.03, 39.71], [-9.12, -0.7, 39.14], [-6.12, 1.02, 39.0], [-1.47, 2.76, 38.43], [-6.47, -0.71, 37.4], [-1.13, 4.45, 36.78], [-4.08, -0.71, 36.68], [-8.8, 0.97, 36.05], [-3.72, 1.06, 35.12], [-9.15, -0.71, 34.26], [-6.2, 1.07, 34.7], [-6.9, -0.7, 33.33], [-2.19, -0.69, 56.5], [-1.19, 1.04, 55.21], [-4.22, 2.77, 55.14], [-8.74, -2.43, 54.61], [-3.76, 4.5, 53.55], [-9.14, 2.76, 53.02], [-6.11, 4.5, 52.85], [-1.5, 6.23, 52.29], [-6.46, 2.76, 51.25], [-1.13, 1.03, 50.68], [-4.13, 2.76, 50.53], [-8.78, -2.44, 49.95], [-3.78, 4.49, 48.92], [-9.12, 2.76, 48.34], [-6.13, 4.5, 48.23], [-1.47, 6.23, 47.65], [-6.47, 2.77, 46.61], [-1.13, 1.04, 46.04], [-4.13, 2.76, 45.93], [-8.78, -2.44, 45.35], [-3.78, 4.49, 44.32], [-9.12, 2.76, 43.74], [-6.13, 4.5, 43.62], [-1.47, 6.23, 43.05], [-6.47, 2.77, 42.01], [-1.13, 1.04, 41.44], [-4.13, 2.76, 41.33], [-8.78, -2.44, 40.75], [-3.78, 4.49, 39.71], [-9.12, 2.76, 39.13], [-6.11, 4.49, 39.01], [-1.45, 6.22, 38.36], [-6.49, 2.76, 37.41], [-1.13, 1.07, 36.78], [-4.09, 2.77, 36.75], [-8.8, -2.37, 36.06], [-3.69, 4.46, 35.12], [-9.35, 2.76, 34.6], [-6.19, 4.41, 34.64], [-7.28, 2.72, 33.38]], "largest_force_eV_per_A": 0.047}, "run_times": ["structure search with the learned potential PET-MAD and D3 (180 atoms): 402 s on 16 vCPUs (AMD EPYC).", "r²SCAN+rVV10 potentials and edges of a bulk crystal in our DFT code, 2 runs (5 to 8 atoms): 6 to 8 s each on 16 vCPUs (AMD EPYC, Intel Xeon).", "HSE06 band edges of a bulk crystal in our DFT code, 2 runs (5 to 8 atoms): 6 to 13 s each on 16 vCPUs (AMD EPYC, Intel Xeon).", "r²SCAN+rVV10 relaxation of a slab in our DFT code, 3 runs (80 to 180 atoms): 76 to 813 s each on 16 vCPUs (AMD EPYC).", "r²SCAN+rVV10 single point of a slab in our DFT code, 3 runs (80 to 180 atoms): 100 to 269 s each on 16 vCPUs (AMD EPYC, Intel Xeon)."]}